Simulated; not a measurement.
{"material": "amorphous As₅₉S₄₁", "family": "chalcogenide glasses", "design": {"Ge": 0, "As": 59, "Sb": 0, "Si": 0, "Ga": 0, "chalcogens": {"S": 100}}, "nominal_atomic_percent": {"As": 59, "S": 41.0}, "method": "One small cell of this glass, which a learned potential quenched from the melt. r²SCAN-D3 in the DFT code relaxed the atoms without spin, in a cell whose volume the potential had set, and HSE06 was run on the result. A gap lies between a cell's highest filled and lowest empty levels at Γ. The gap without tail states leaves about four orbitals per hundred atoms out of each band. The formation energy is from the elements' crystals, with no correction. The quench is many orders of magnitude faster than any real melt's, and the glass has no hydrogen or pores, so a deposited film may be denser or lighter. This composition may crystallise or unmix when it is really melted. In tests r²SCAN-D3 lowered the potential's resting cells by 20 to 75 meV/atom, so the potential's structures are approximate.", "check_against_measurements": "None of these values has been checked against measurements.", "atoms_in_the_cell": {"As": 46, "S": 32}, "shows_crystalline_order": false, "formation_energy_ev_per_atom": -0.009, "r2scan_gap_ev": 1.475, "r2scan_gap_without_tail_states_ev": 1.934, "hse06_gap_ev": 1.965, "hse06_gap_without_tail_states_ev": 2.45, "relaxation": {"converged": true, "steps": 31, "energy_change_ev": -3.07, "largest_force_left_ev_per_angstrom": 0.039}, "structure_from_the_learned_potential": {"cubic_cell_side_angstrom": 12.91, "positions_angstrom": {"As": [[2.051, 3.308, 2.041], [0.577, 11.017, 4.245], [3.517, 7.259, 10.621], [12.459, 8.487, 9.213], [1.409, 4.722, 0.078], [7.052, 4.382, 5.801], [11.479, 3.646, 10.881], [5.374, 8.803, 11.326], [0.398, 0.136, 2.851], [11.611, 12.105, 1.229], [9.456, 5.291, 3.429], [5.664, 10.444, 6.212], [10.458, 2.826, 6.248], [12.06, 1.903, 9.211], [4.384, 11.78, 12.503], [5.714, 12.443, 3.814], [7.605, 5.329, 12.856], [7.214, 8.568, 8.575], [11.653, 9.595, 3.424], [2.729, 6.483, 1.272], [6.457, 1.209, 9.718], [7.174, 4.333, 3.332], [2.352, 1.103, 5.972], [8.07, 10.348, 2.426], [4.152, 0.832, 8.888], [4.635, 10.903, 10.193], [10.177, 11.541, 3.238], [7.526, 1.918, 5.876], [0.979, 0.48, 10.117], [4.705, 3.811, 11.936], [9.085, 5.545, 8.733], [1.543, 9.881, 9.627], [6.376, 6.693, 3.165], [6.976, 11.723, 10.443], [9.858, 7.975, 0.589], [1.009, 7.072, 7.815], [12.725, 7.336, 11.389], [11.435, 8.643, 5.761], [3.993, 3.271, 8.342], [12.472, 5.458, 1.573], [9.403, 5.099, 6.074], [10.556, 0.056, 9.814], [9.389, 0.952, 11.932], [1.93, 11.941, 12.897], [12.166, 12.255, 5.983], [1.863, 8.657, 11.776]], "S": [[4.42, 0.391, 6.688], [0.836, 7.195, 2.306], [6.702, 8.424, 6.355], [5.582, 1.688, 11.756], [7.807, 10.805, 8.552], [4.563, 9.662, 0.387], [4.72, 10.414, 4.138], [12.311, 11.824, 10.695], [2.013, 2.954, 7.263], [11.263, 5.113, 9.109], [6.974, 12.243, 1.894], [11.572, 8.987, 12.417], [10.938, 1.286, 0.636], [7.308, 11.755, 5.316], [2.472, 12.485, 2.096], [9.31, 3.111, 11.194], [9.353, 7.766, 8.421], [6.211, 6.859, 0.896], [8.609, 9.86, 0.312], [0.785, 8.393, 5.986], [3.448, 4.934, 2.789], [1.176, 12.432, 7.196], [2.951, 8.267, 8.568], [11.149, 10.536, 7.021], [9.025, 6.748, 11.783], [8.552, 7.354, 3.492], [6.337, 5.009, 10.964], [1.532, 1.159, 12.197], [3.063, 3.866, 10.297], [8.9, 1.978, 7.676], [9.354, 1.849, 4.526], [0.125, 3.879, 3.106]]}}, "structure_relaxed_by_dft": {"cubic_cell_side_angstrom": 12.91, "positions_angstrom": {"As": [[2.375, 3.574, 3.103], [0.758, 11.244, 4.456], [3.31, 7.526, 10.692], [12.492, 8.215, 9.12], [2.057, 4.579, 0.81], [7.069, 4.672, 6.118], [11.374, 3.767, 11.01], [5.443, 8.757, 11.307], [0.622, 12.802, 2.556], [11.616, 11.821, 1.275], [8.609, 4.998, 2.66], [5.625, 10.346, 6.064], [10.577, 3.264, 6.202], [12.478, 2.11, 9.521], [4.841, 11.724, 12.582], [5.748, 12.324, 3.605], [7.411, 4.944, 0.443], [7.131, 8.631, 8.389], [12.042, 9.634, 3.613], [2.112, 6.77, 2.057], [6.448, 1.24, 9.109], [6.462, 4.403, 3.748], [2.057, 1.259, 5.736], [8.313, 10.263, 2.643], [4.109, 0.976, 8.306], [4.767, 10.92, 10.228], [10.382, 11.451, 3.432], [7.635, 2.219, 6.179], [1.753, 1.46, 10.508], [4.992, 3.795, 11.368], [9.034, 5.596, 8.623], [0.959, 10.25, 9.638], [5.909, 6.77, 3.209], [7.036, 11.863, 10.071], [9.859, 7.767, 0.663], [1.379, 7.068, 7.848], [12.824, 7.265, 11.386], [11.747, 8.746, 5.93], [3.633, 3.479, 8.139], [12.536, 4.533, 1.473], [9.367, 5.5, 6.143], [11.144, 0.032, 9.751], [9.713, 0.621, 11.779], [2.371, 12.028, 12.571], [12.199, 12.471, 6.045], [1.63, 9.041, 11.733]], "S": [[4.248, 0.862, 6.058], [12.733, 6.692, 2.18], [6.93, 8.459, 6.113], [5.54, 1.559, 11.16], [7.881, 10.8, 8.257], [4.823, 9.557, 0.424], [4.819, 10.26, 3.934], [12.449, 11.54, 10.935], [1.944, 3.34, 6.641], [11.181, 5.045, 9.066], [7.322, 12.176, 1.98], [11.137, 8.656, 11.951], [11.107, 1.028, 0.608], [7.129, 11.897, 5.375], [2.334, 11.506, 1.835], [9.34, 2.765, 11.258], [9.235, 7.9, 8.724], [5.595, 6.219, 1.019], [8.692, 9.718, 0.471], [1.092, 8.433, 6.025], [2.819, 5.654, 3.923], [1.191, 12.849, 7.357], [3.284, 8.165, 8.523], [11.361, 10.672, 7.093], [8.682, 6.358, 12.163], [8.149, 7.165, 3.107], [6.002, 4.727, 9.808], [2.017, 1.416, 12.757], [2.512, 3.608, 10.172], [9.214, 2.366, 7.794], [9.303, 2.22, 4.628], [0.122, 3.369, 3.375]]}}, "run_times": ["a learned potential's quench at 0.5 K/ps in LAMMPS, 4 melts to a run, 4 runs (400 atoms): 6,745 to 6,798 s each on 4 vCPUs (AMD EPYC).", "a learned potential's quench of 6 small cells in LAMMPS (81 atoms): 228 s on 4 vCPUs (AMD EPYC).", "r²SCAN-D3 relaxation, 6 runs (78 to 81 atoms): 193 to 311 s each on 16 vCPUs (AMD EPYC, Intel Xeon).", "r²SCAN-D3 single point, 6 runs (78 to 81 atoms): 12 to 17 s each on 16 vCPUs (AMD EPYC, Intel Xeon).", "HSE06 single point, 6 runs (78 to 81 atoms): 32 to 64 s each on 16 vCPUs (AMD EPYC)."]}